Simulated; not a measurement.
{"series": "RuSi (CsCl type) with any excess held in solution", "what_changes": "the composition", "about": "These values are gathered from the members' own records, and the series may have further members that aren't given here. A pair of members is compared in the methods that have both. The methods disagree on it if two put it in opposite orders, each by more than any stated margin, and it's otherwise too close to tell if one is within that margin. Signs are counted likewise. A percentage is null where the mean size is within the margin. Agreement between methods doesn't show that they're right.", "quantities": [{"quantity": "the activation energy for carrying Ru through the bulk, in the direction where it's least, in eV", "methods_and_checks": ["Plane-wave DFT, on the structures of each member's meta-GGA, which began from a learned potential's search. PBEsol and RPBE are single points. An activation energy is the slope of the net transport's Arrhenius plot at 300 °C, with dilute defects in equilibrium, and includes their formation. In a compound a tracer's can be lower. This method missed its lab check. The main method differed from the measured values of 12 energies of vacancies' formation and migration by 12% on average; 5 elements' activation energies of self-diffusion by 3% on average; 5 elements' diffusion coefficients at high temperatures by a factor of 6.9 on average (all too low); 7 tracers' activation energies in compounds by 27% on average (5 too high); and 4 tracers' diffusion coefficients in compounds by a factor of 110 on average (all too low). Those are in Al, Co, Cu, Mo, MoSi2, Ni2Si, Ni3Al, NiAl, TiAl and W, and we found no firm value for Ru, Rh or Ir. Only the compounds' tracers were outside our limits. Compounds were taken as exactly stoichiometric, though a slight excess of one element can move their energies by more than these misses."], "members": [{"member": "0.2 at.% more Si", "r²SCAN": 3.82, "PBEsol": 4.1, "RPBE": 3.7}, {"member": "stoichiometric", "r²SCAN": 3.82, "PBEsol": 4.31, "RPBE": 3.72}, {"member": "0.2 at.% more Ru", "r²SCAN": 3.82, "PBEsol": 4.31, "RPBE": 3.72}], "agreement": {"margin": 0.05, "all methods": {"on_each_member's_sign": {"agree": 3, "disagree": 0}, "on_each_pair's_order": {"agree": 0, "disagree": 0, "too_close_to_tell": 3}}, "PBEsol against r²SCAN": {"on_each_member's_sign": {"agree": 3, "disagree": 0}, "on_each_pair's_order": {"agree": 0, "disagree": 0, "too_close_to_tell": 3}, "mean_difference": 0.42, "mean_absolute_difference_as_percent_of_the_mean_size": 11.0, "mean_absolute_difference_in_changes_between_members_as_percent_of_their_mean_size": null}, "RPBE against r²SCAN": {"on_each_member's_sign": {"agree": 3, "disagree": 0}, "on_each_pair's_order": {"agree": 0, "disagree": 0, "too_close_to_tell": 3}, "mean_difference": -0.107, "mean_absolute_difference_as_percent_of_the_mean_size": 2.8, "mean_absolute_difference_in_changes_between_members_as_percent_of_their_mean_size": null}}}, {"quantity": "the activation energy for carrying Si through the bulk, in the direction where it's least, in eV", "methods_and_checks": ["Plane-wave DFT, on the structures of each member's meta-GGA, which began from a learned potential's search. PBEsol and RPBE are single points. An activation energy is the slope of the net transport's Arrhenius plot at 300 °C, with dilute defects in equilibrium, and includes their formation. In a compound a tracer's can be lower. This method missed its lab check. The main method differed from the measured values of 12 energies of vacancies' formation and migration by 12% on average; 5 elements' activation energies of self-diffusion by 3% on average; 5 elements' diffusion coefficients at high temperatures by a factor of 6.9 on average (all too low); 7 tracers' activation energies in compounds by 27% on average (5 too high); and 4 tracers' diffusion coefficients in compounds by a factor of 110 on average (all too low). Those are in Al, Co, Cu, Mo, MoSi2, Ni2Si, Ni3Al, NiAl, TiAl and W, and we found no firm value for Ru, Rh or Ir. Only the compounds' tracers were outside our limits. Compounds were taken as exactly stoichiometric, though a slight excess of one element can move their energies by more than these misses."], "members": [{"PBEsol": 3.68, "RPBE": 3.09}, {"PBEsol": 2.84, "RPBE": 2.43}, {"PBEsol": 1.99, "RPBE": 1.77}]}, {"quantity": "the activation energy for carrying whole formula units through the bulk, in the direction where it's least, in eV", "methods_and_checks": ["Plane-wave DFT, on the structures of each member's meta-GGA, which began from a learned potential's search. PBEsol and RPBE are single points. An activation energy is the slope of the net transport's Arrhenius plot at 300 °C, with dilute defects in equilibrium, and includes their formation. In a compound a tracer's can be lower. This method missed its lab check. The main method differed from the measured values of 12 energies of vacancies' formation and migration by 12% on average; 5 elements' activation energies of self-diffusion by 3% on average; 5 elements' diffusion coefficients at high temperatures by a factor of 6.9 on average (all too low); 7 tracers' activation energies in compounds by 27% on average (5 too high); and 4 tracers' diffusion coefficients in compounds by a factor of 110 on average (all too low). Those are in Al, Co, Cu, Mo, MoSi2, Ni2Si, Ni3Al, NiAl, TiAl and W, and we found no firm value for Ru, Rh or Ir. Only the compounds' tracers were outside our limits. Compounds were taken as exactly stoichiometric, though a slight excess of one element can move their energies by more than these misses."], "members": [{"member": "0.2 at.% more Si", "r²SCAN": 3.82, "PBEsol": 4.1, "RPBE": 3.7}, {"member": "stoichiometric", "r²SCAN": 3.82, "PBEsol": 4.31, "RPBE": 3.72}, {"member": "0.2 at.% more Ru", "r²SCAN": 3.82, "PBEsol": 4.31, "RPBE": 3.72}], "agreement": {"margin": 0.05, "all methods": {"on_each_member's_sign": {"agree": 3, "disagree": 0}, "on_each_pair's_order": {"agree": 0, "disagree": 0, "too_close_to_tell": 3}}, "PBEsol against r²SCAN": {"on_each_member's_sign": {"agree": 3, "disagree": 0}, "on_each_pair's_order": {"agree": 0, "disagree": 0, "too_close_to_tell": 3}, "mean_difference": 0.42, "mean_absolute_difference_as_percent_of_the_mean_size": 11.0, "mean_absolute_difference_in_changes_between_members_as_percent_of_their_mean_size": null}, "RPBE against r²SCAN": {"on_each_member's_sign": {"agree": 3, "disagree": 0}, "on_each_pair's_order": {"agree": 0, "disagree": 0, "too_close_to_tell": 3}, "mean_difference": -0.107, "mean_absolute_difference_as_percent_of_the_mean_size": 2.8, "mean_absolute_difference_in_changes_between_members_as_percent_of_their_mean_size": null}}}]}